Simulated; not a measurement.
{"material": "P6₃mc AlN(0001)B on F-43m GaN(111)A", "family": "junctions of semiconductors and insulators", "design": {"substrate": "GaN F-43m", "film": "AlN", "fit": 1}, "method": "One abrupt interface between two stoichiometric slabs in vacuum, at 0 K, with the film strained to the substrate. Indices are on the axes of each space group's standard setting. Each crystal was relaxed beforehand in r²SCAN+rVV10 in VASP. The learned potential PET-MAD ranked its faces and endings, and with D3 chose the arrangement, and but for magnetic metals and some other magnets set the film's thinning and inner displacements and each slab's far face, which DFT holds as they are. r²SCAN+rVV10 in our DFT code (PAW, 480 eV, dipole correction) relaxed up to 6 Å on each side of the interface, and the same atoms of each slab alone, for up to three pairs of endings. The values are those of the pair with the highest work of separation less the cost of its two cuts, which is the potential's less what the bare slabs gain in DFT. Band edges are those of the unstrained bulk crystals in HSE06, plus any spin–orbit shift from r²SCAN in VASP, lined up by the atoms' potentials in each slab's middle, and followed to the interface along any field there.", "check_against_measurements": {"summary": "The valence offsets were compared with published measurements on 103 pairs, whatever face was measured, and the conduction offsets on 40, many of them derived from measured gaps. They were 0.91 and 0.93 eV off (root mean square). Half of the valence offsets were within 0.38 eV, but 19 missed by over 1 eV, and the worst by 3.9 eV. Sorted afterwards, those with a face that is said to be made neutral by a partly filled plane, or with a warning of a field, did no better than predicting no change, and those with a gap of over 6 eV were about 1.2 eV off. The work and the dipole are unchecked. About a fifth of the library was added after this comparison: most of its magnets, ordered alloys and semimetals, every crystal of over 24 atoms, and those with Pr, Nd or a noble gas.", "properties": {"valence offset": {"bar": "missed, with a mean error in a change of 0.92 eV, against a bar of 0.35 and 1.76 for predicting no change", "least_change_taken_as_resolved": "0.95 eV"}, "conduction offset": {"bar": "missed, with a mean error in a change of 0.70 eV, against a bar of 0.35 and 1.42 for predicting no change", "least_change_taken_as_resolved": "0.95 eV"}}}, "known_limit": "Our DFT code often warns that a k-mesh, which is shifted off Γ, lacks the crystal's symmetry. For 107 bulk crystals with that warning, the HSE06 gaps were within 0.1 eV of VASP's. Its effect on the slabs is untested.", "warnings": ["Nothing tests how far the two crystals would react in time, or whether this interface could be grown. Other faces, endings or oxygen contents can give very different values."], "caution": "Some of these results are doubtful; see the notes after them.", "substrate": {"formula": "GaN", "space_group": "F-43m", "lattice_lengths_A": [4.497, 4.497, 4.497], "face": "(111)A", "cells_in_the_ending": 4, "outer_planes_before_relaxing": "N, Ga₄ at 1.9 Å, N₄ at 2.6 Å", "on_the_relaxed_bare_face": "each element's outermost atom lies at a depth of 0.0 Å for N and 1.1 Å for Ga", "hse06_gap_eV": 3.0, "r2scan_rvv10_gap_without_spin_orbit_coupling_eV": 2.14, "spin_orbit_coupling_included": true, "bare_ionisation_energy_eV": 7.6, "bare_electron_affinity_eV": 4.6}, "film": {"formula": "AlN", "space_group": "P6_3mc", "lattice_lengths_A": [3.102, 3.102, 4.972], "face": "(0001)B", "cells_in_the_ending": 4, "outer_planes_before_relaxing": "N₃, Al₄ at 0.6 Å, N₄ at 2.5 Å", "on_the_relaxed_bare_face": "each element's outermost atom lies at a depth of 0.0 Å for N and 0.4 Å for Al", "note": "The lattice lengths are the unstrained crystal's, and the bare levels the strained film's.", "hse06_gap_eV": 5.64, "r2scan_rvv10_gap_without_spin_orbit_coupling_eV": 4.88, "spin_orbit_coupling_included": false, "bare_ionisation_energy_eV": 7.86, "bare_electron_affinity_eV": 2.21}, "fit": "4 cells of AlN(0001)B on 4 of GaN(111)A, with [11-20] along [10-1], in 35.0 Å² and 144 atoms; the film is strained by +2.5% and +2.5% in the plane and −1.6% along its normal", "values": {"valence_offset_eV": -1.3, "conduction_offset_eV": 1.34, "work_of_separation_J_per_m2": 6.22, "shortest_distance_across_A": 1.92, "interface_dipole_eV": -1.05, "alignment": "straddling (type I), with the lower conduction edge in GaN and the higher valence edge in GaN"}, "standard_errors": {"valence_offset_eV": 0.3, "conduction_offset_eV": 0.3, "interface_dipole_eV": 0.3}, "definitions": {"valence_offset_eV": "The film's valence edge less the substrate's.", "conduction_offset_eV": "The film's conduction edge less the substrate's.", "work_of_separation_J_per_m2": "The energy to part the interface into two relaxed slabs, with the film still strained.", "shortest_distance_across_A": "The shortest distance between an atom of the substrate and one of the film.", "interface_dipole_eV": "How far joining raises the film's levels against the substrate's, from where a common vacuum level puts them.", "standard_errors": "Rough allowances for tied endings, a field in a slab, charge in r²SCAN's bands or a semimetal's gap on the k-mesh. They aren't statistical, and leave out the method's own error."}, "search": ["the learned potential PET-MAD, with D3's dispersion, relaxed 64 placings of 4 pairs of endings, and has a work of separation of 6.25 J/m² for this one", "GaN(111)A is made neutral by a partly filled outer plane, and ends, before relaxing and in 4 cells of its face, in N, Ga₄ at 1.9 Å, N₄ at 2.6 Å", "AlN(0001)B is made neutral by a partly filled outer plane, and ends, before relaxing and in 4 cells of its face, in N₃, Al₄ at 0.6 Å, N₄ at 2.5 Å"], "other_endings": ["in the same DFT with GaN ending in Ga₃, N₄ at 0.6 Å, Ga₄ at 2.6 Å and AlN ending in Al, N₄ at 1.9 Å, Al₄ at 2.5 Å, which ranks 0.46 J/m² behind: valence offset −1.32 eV, conduction offset +1.32 eV, dipole −0.20 eV and work of separation 5.88 J/m², with a bare ionisation energy of 5.45 eV for GaN, a bare ionisation energy of 6.58 eV for AlN and Al–N nearest across (its joined cell's furthest atom, of Al, moved 0.06 Å; less sure, for a field in a slab, next to no gap in the joined cell, states deep in a bare slab's gap and a rearranged bare slab)"], "bonding": "shortest distance across 1.92 Å (Al–N, the film's atom first); contacts within 1.17 times their covalent radii and 0.7 Å of both atoms' shortest: Al–N 8.6 per nm² at 1.92 Å, N–Ga 8.6 per nm² at 1.97 Å", "structure": {"cell_A": [[6.359, 0.0, 0.0], [-3.18, 5.507, 0.0], [0.0, 0.0, 60.48]], "symbols": "N N N Ga Ga Ga Ga N N N N Ga Ga Ga Ga N N N N Ga Ga Ga Ga N N N N Ga Ga Ga Ga N N N N Ga Ga Ga Ga N N N N Ga Ga Ga Ga N N N N Ga Ga Ga Ga N N N N Ga Ga Ga Ga N N N N Ga Ga Ga Ga N N Al Al Al Al N N N N Al Al Al Al N N N N Al Al Al Al N N N N Al Al Al Al N N N N Al Al Al Al N N N N Al Al Al Al N N N N Al Al Al Al N N N N Al Al Al Al N N N N Al Al Al Al N N N", "substrate_atoms": 72, "positions_from_the_learned_potential_A": [[4.75, 2.77, 7.92], [3.18, 5.47, 7.92], [1.62, 2.77, 7.92], [0.0, 3.42, 8.54], [1.38, 1.04, 8.54], [3.18, 3.67, 8.47], [4.99, 1.04, 8.54], [0.0, 3.69, 10.47], [1.61, 0.91, 10.47], [3.18, 3.67, 10.49], [4.75, 0.91, 10.47], [1.61, 4.58, 11.11], [3.18, 1.86, 11.11], [-1.61, 4.58, 11.11], [0.0, 1.84, 11.14], [1.59, 4.59, 13.06], [3.18, 1.84, 13.06], [-1.59, 4.59, 13.06], [-0.0, 1.84, 13.06], [0.0, 0.0, 13.71], [-1.59, 2.75, 13.71], [3.18, 0.0, 13.71], [1.59, 2.75, 13.71], [0.0, 0.0, 15.65], [-1.59, 2.75, 15.65], [3.18, 0.0, 15.65], [1.59, 2.75, 15.65], [1.59, 0.92, 16.3], [-0.0, 3.67, 16.3], [4.77, 0.92, 16.3], [3.18, 3.67, 16.3], [1.59, 0.92, 18.25], [-0.0, 3.67, 18.25], [4.77, 0.92, 18.25], [3.18, 3.67, 18.25], [3.18, 1.84, 18.9], [1.59, 4.59, 18.9], [-0.0, 1.84, 18.9], [-1.59, 4.59, 18.9], [3.18, 1.84, 20.85], [1.59, 4.59, 20.85], [-0.0, 1.84, 20.85], [-1.59, 4.59, 20.85], [-1.59, 2.75, 21.49], [-0.0, 0.0, 21.49], [1.59, 2.75, 21.49], [3.18, 0.0, 21.49], [-1.59, 2.75, 23.44], [-0.0, 0.0, 23.44], [1.59, 2.75, 23.44], [3.18, 0.0, 23.44], [-0.0, 3.67, 24.09], [1.59, 0.92, 24.09], [3.18, 3.67, 24.09], [4.77, 0.92, 24.09], [-0.0, 3.67, 26.04], [1.59, 0.92, 26.04], [3.18, 3.67, 26.04], [4.76, 0.92, 26.04], [1.59, 4.59, 26.67], [3.18, 1.84, 26.67], [-1.59, 4.59, 26.67], [-0.0, 1.84, 26.67], [1.58, 4.59, 28.62], [3.17, 1.84, 28.62], [-1.6, 4.59, 28.62], [-0.01, 1.83, 28.62], [3.17, 5.51, 29.26], [4.76, 2.75, 29.26], [-0.01, 5.51, 29.26], [1.58, 2.75, 29.26], [1.58, 2.75, 31.22], [4.77, 0.92, 52.56], [1.58, 4.82, 51.5], [-0.2, 1.72, 51.5], [-1.6, 4.59, 50.85], [3.38, 1.72, 51.5], [1.58, 2.75, 51.14], [-3.15, 5.49, 50.72], [-1.59, 2.8, 50.72], [-0.04, 5.49, 50.72], [1.59, 2.75, 49.08], [6.33, 0.02, 48.84], [4.77, 2.72, 48.84], [3.2, 0.02, 48.84], [1.59, 4.56, 48.36], [0.02, 1.85, 48.36], [-1.59, 4.59, 48.36], [3.15, 1.85, 48.36], [1.59, 4.59, 46.46], [-0.0, 1.84, 46.46], [-1.59, 4.59, 46.46], [3.18, 1.84, 46.46], [1.59, 2.75, 45.91], [6.35, 0.0, 45.91], [4.76, 2.75, 45.91], [3.18, 0.0, 45.91], [1.59, 2.75, 44.01], [6.36, 0.0, 44.01], [4.77, 2.75, 44.01], [3.18, 0.0, 44.01], [1.59, 4.59, 43.47], [-0.0, 1.84, 43.47], [-1.59, 4.59, 43.47], [3.18, 1.84, 43.47], [1.59, 4.59, 41.56], [-0.0, 1.84, 41.56], [-1.59, 4.59, 41.56], [3.18, 1.84, 41.56], [1.59, 2.75, 41.02], [6.35, 0.0, 41.02], [4.76, 2.75, 41.02], [3.18, 0.0, 41.02], [1.59, 2.75, 39.12], [6.36, 0.0, 39.12], [4.77, 2.75, 39.12], [3.18, 0.0, 39.12], [1.59, 4.59, 38.57], [-0.0, 1.84, 38.57], [-1.59, 4.59, 38.57], [3.18, 1.84, 38.57], [1.59, 4.59, 36.67], [-0.0, 1.84, 36.67], [-1.59, 4.59, 36.67], [3.18, 1.84, 36.67], [1.58, 2.75, 36.12], [6.36, 0.0, 36.12], [4.76, 2.75, 36.12], [-0.0, 5.51, 36.12], [1.58, 2.75, 34.22], [3.17, 5.51, 34.22], [4.76, 2.75, 34.22], [-0.0, 5.51, 34.22], [1.59, 4.59, 33.66], [-0.0, 1.84, 33.66], [-1.59, 4.59, 33.66], [3.18, 1.84, 33.66], [1.58, 4.59, 31.78], [-0.01, 1.83, 31.78], [-1.6, 4.59, 31.78], [3.17, 1.83, 31.78], [3.17, 5.51, 31.22], [4.76, 2.75, 31.22], [-0.01, 5.51, 31.22]], "relaxed_positions_A": [[4.75, 2.77, 7.92], [3.18, 5.47, 7.92], [1.62, 2.77, 7.92], [0.0, 3.42, 8.54], [1.38, 1.04, 8.54], [3.18, 3.67, 8.47], [4.99, 1.04, 8.54], [0.0, 3.69, 10.47], [1.61, 0.91, 10.47], [3.18, 3.67, 10.49], [4.75, 0.91, 10.47], [1.61, 4.58, 11.11], [3.18, 1.86, 11.11], [-1.61, 4.58, 11.11], [0.0, 1.84, 11.14], [1.59, 4.59, 13.06], [3.18, 1.84, 13.06], [-1.59, 4.59, 13.06], [0.0, 1.84, 13.06], [0.0, 0.0, 13.71], [-1.59, 2.75, 13.71], [3.18, 0.0, 13.71], [1.59, 2.75, 13.71], [0.0, 0.0, 15.65], [-1.59, 2.75, 15.65], [3.18, 0.0, 15.65], [1.59, 2.75, 15.65], [1.59, 0.92, 16.3], [0.0, 3.67, 16.3], [4.77, 0.92, 16.3], [3.18, 3.67, 16.3], [1.59, 0.92, 18.25], [0.0, 3.67, 18.25], [4.77, 0.92, 18.25], [3.18, 3.67, 18.25], [3.18, 1.84, 18.9], [1.59, 4.59, 18.9], [0.0, 1.84, 18.9], [-1.59, 4.59, 18.9], [3.18, 1.84, 20.85], [1.59, 4.59, 20.85], [0.0, 1.84, 20.85], [-1.59, 4.59, 20.85], [-1.59, 2.75, 21.49], [0.0, 0.0, 21.49], [1.59, 2.75, 21.49], [3.18, 0.0, 21.49], [-1.59, 2.75, 23.44], [0.0, 0.0, 23.44], [1.59, 2.75, 23.44], [3.18, 0.0, 23.44], [0.0, 3.67, 24.09], [1.59, 0.92, 24.09], [3.18, 3.67, 24.09], [4.77, 0.92, 24.09], [-0.0, 3.67, 26.05], [1.59, 0.92, 26.05], [3.18, 3.67, 26.05], [4.77, 0.92, 26.05], [1.59, 4.59, 26.67], [3.18, 1.84, 26.67], [-1.59, 4.59, 26.67], [-0.0, 1.84, 26.67], [1.59, 4.59, 28.64], [3.18, 1.84, 28.64], [-1.59, 4.59, 28.64], [-0.0, 1.84, 28.64], [3.18, 5.51, 29.26], [4.77, 2.75, 29.26], [-0.0, 5.51, 29.26], [1.59, 2.75, 29.26], [1.59, 2.75, 31.23], [4.77, 0.92, 52.59], [1.59, 4.82, 51.54], [-0.2, 1.72, 51.53], [-1.59, 4.59, 50.88], [3.38, 1.72, 51.54], [1.59, 2.75, 51.17], [-3.15, 5.48, 50.75], [-1.59, 2.8, 50.75], [-0.04, 5.49, 50.75], [1.59, 2.75, 49.11], [6.33, 0.02, 48.88], [4.77, 2.72, 48.88], [3.2, 0.02, 48.88], [1.59, 4.56, 48.39], [0.02, 1.85, 48.39], [-1.59, 4.59, 48.39], [3.15, 1.85, 48.39], [1.59, 4.59, 46.49], [-0.0, 1.84, 46.49], [-1.59, 4.59, 46.49], [3.18, 1.84, 46.49], [1.59, 2.75, 45.95], [6.36, 0.0, 45.95], [4.77, 2.75, 45.95], [3.18, 0.0, 45.95], [1.59, 2.75, 44.04], [6.36, 0.0, 44.04], [4.77, 2.75, 44.04], [3.18, 0.0, 44.04], [1.59, 4.59, 43.5], [-0.0, 1.84, 43.5], [-1.59, 4.59, 43.5], [3.18, 1.84, 43.5], [1.59, 4.59, 41.59], [-0.0, 1.84, 41.59], [-1.59, 4.59, 41.59], [3.18, 1.84, 41.59], [1.59, 2.75, 41.05], [6.36, 0.0, 41.05], [4.77, 2.75, 41.05], [3.18, 0.0, 41.05], [1.59, 2.75, 39.15], [6.36, 0.0, 39.15], [4.77, 2.75, 39.15], [3.18, 0.0, 39.15], [1.59, 4.59, 38.6], [-0.0, 1.84, 38.6], [-1.59, 4.59, 38.6], [3.18, 1.84, 38.6], [1.59, 4.59, 36.7], [-0.0, 1.84, 36.7], [-1.59, 4.59, 36.7], [3.18, 1.84, 36.7], [1.59, 2.75, 36.14], [6.36, -0.0, 36.14], [4.77, 2.75, 36.14], [-0.0, 5.51, 36.14], [1.59, 2.75, 34.24], [3.18, 5.51, 34.24], [4.77, 2.75, 34.24], [-0.0, 5.51, 34.24], [1.59, 4.59, 33.68], [-0.0, 1.84, 33.68], [-1.59, 4.59, 33.68], [3.18, 1.84, 33.68], [1.59, 4.59, 31.78], [-0.0, 1.84, 31.78], [-1.59, 4.59, 31.78], [3.18, 1.84, 31.78], [3.18, 5.51, 31.23], [4.77, 2.75, 31.23], [-0.0, 5.51, 31.23]], "largest_force_eV_per_A": 0.022}, "notes_on_the_results": {"warnings": ["The slab of GaN carries a field, by which its levels are put 1.47 eV lower at the interface than in its middle. The values are less sure for that.", "Alone, the slab of GaN has states deep in its gap, as a face that isn't fully reconstructed does. Its bare levels, the dipole and the work may therefore be far from a real surface's, and so may the line-up where the crystals hardly bond.", "The slab of AlN carries a field, by which its levels are put 1.31 eV lower at the interface than in its middle. The values are less sure for that.", "Alone, the slab of AlN has states deep in its gap, as a face that isn't fully reconstructed does. Its bare levels, the dipole and the work may therefore be far from a real surface's, and so may the line-up where the crystals hardly bond.", "The joined cell has next to no gap in r²SCAN, so the offsets depend on how the states there are filled.", "Alone, the slab of GaN has rearranged, moving an atom of N by 2.0 Å. Its bare levels are that slab's, and the work is measured against it."]}, "run_times": ["structure search with the learned potential PET-MAD and D3 (144 atoms): 412 s on 16 vCPUs (AMD EPYC).", "r²SCAN+rVV10 potentials and edges of a bulk crystal in our DFT code, 2 runs (2 to 4 atoms): 4 to 6 s each on 16 vCPUs (AMD EPYC).", "HSE06 band edges of a bulk crystal in our DFT code, 2 runs (2 to 4 atoms): 4 to 8 s each on 16 vCPUs (AMD EPYC, Intel Xeon).", "r²SCAN+rVV10 relaxation of a slab in our DFT code, 6 runs (72 to 144 atoms): 55 to 507 s each on 16 vCPUs (AMD EPYC).", "r²SCAN+rVV10 single point of a slab in our DFT code, 6 runs (72 to 144 atoms): 21 to 140 s each on 16 vCPUs (AMD EPYC, Intel Xeon)."]}